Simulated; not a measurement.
{"material": "P6₃/mcm Hf₅Si₃(10-11) on P-3m1 HfS₂(0001)", "family": "metals on semiconductors and insulators", "design": {"substrate": "HfS2", "film": "Hf5Si3", "fit": 1}, "method": "One abrupt interface between two stoichiometric slabs in vacuum, at 0 K, with the film strained to the substrate. Indices are on the axes of each space group's standard setting. Each crystal was relaxed beforehand in r²SCAN+rVV10 in VASP. The learned potential PET-MAD ranked its faces and endings, and with D3 chose the arrangement, and but for magnetic metals and some other magnets set the film's thinning and inner displacements and each slab's far face, which DFT holds as they are. r²SCAN+rVV10 in our DFT code (PAW, 480 eV, dipole correction) relaxed up to 6 Å on each side of the interface, and the same atoms of each slab alone, for up to three pairs of endings. The values are those of the pair with the highest work of separation less the cost of its two cuts, which is the potential's less what the bare slabs gain in DFT. Band edges are those of the unstrained bulk crystals in HSE06, plus any spin–orbit shift from r²SCAN in VASP, lined up by the atoms' potentials in each slab's middle, and followed to the interface along any field there.", "check_against_measurements": {"summary": "The barriers were compared with published measurements on 249 pairs, whatever face was measured and with a pair's two barriers related by its measured gap, and were 0.45 eV off for electrons and 0.53 for holes (root mean square), with the largest misses on wide gaps. Their differences between two substrates under one metal beat predicting none, though for electrons only narrowly without the gaps of over 5 eV, but those between two metals on one substrate didn't: they were 0.44 eV off against 0.38, though 70% of those measured at 0.2 eV or more had the right sign. The works were compared with those of 62 pairs, mostly from liquid drops on ceramics or glass and then raised by 28% (the median by which the solid metals' calculated surface energies exceed their liquids' measured surface tensions), and were 0.76 J/m² too high on average, most of all on nitrides, SiC and diamond, and their differences were worse than predicting none (1.04 against 0.54 J/m²). The dipole is unchecked. Where two metals' barriers were calculated to differ by 0.65 eV or more, the measured difference was typically a third of that, so a ranking of metals is the calculation's, and may not hold in real contacts. The 25 electron barriers that were calculated at 0.6 eV or less, with 1.5 eV or more for holes, were 0.5 eV too low on average. About a fifth of the library was added after this comparison: most of its magnets, ordered alloys and semimetals, every crystal of over 24 atoms, and those with Pr, Nd or a noble gas. Eleven electron barriers with those metals, seven of them Cr's, were then 0.77 eV off, or 0.43 without Cr on BN, which was 2.2 eV too low. Three more were stopped unfinished.", "properties": {"electron barrier": {"bar": "missed, with an error in a change of substrate of 0.63 eV, against a bar of 0.40 and 1.31 for predicting no change", "least_change_taken_as_resolved": "0.65 eV"}, "hole barrier": {"bar": "missed, with an error in a change of substrate of 0.80 eV, against a bar of 0.40 and 1.71 for predicting no change", "least_change_taken_as_resolved": "0.8 eV"}}, "failed": {"a barrier's change between two metals on one substrate": "an error of 0.44 eV, against a bar of 0.40 and 0.38 for predicting no change", "work of separation": "an error in a change of 1.04 J/m², against a bar of 0.45 and 0.54 for predicting no change"}}, "known_limit": "Against measurements of liquid metals on crystals with a gap, this method's works of separation did worse than predicting no change. They are those of ideal, clean faces, and can be many times the measured ones, above all on diamond, SiC and nitrides.", "warnings": ["Nothing tests how far the two crystals would react in time, or whether this interface could be grown. Other faces, endings or oxygen contents can give very different values."], "caution": "Some of these results are doubtful; see the notes after them.", "substrate": {"formula": "HfS2", "space_group": "P-3m1", "lattice_lengths_A": [3.63, 3.63, 5.885], "face": "(0001)", "cells_in_the_ending": 1, "outer_planes_before_relaxing": "S, Hf at 1.4 Å, S at 2.9 Å", "on_the_relaxed_bare_face": "each element's outermost atom lies at a depth of 0.0 Å for S and 1.4 Å for Hf", "hse06_gap_eV": 1.85, "r2scan_rvv10_gap_without_spin_orbit_coupling_eV": 1.33, "spin_orbit_coupling_included": true, "bare_ionisation_energy_eV": 6.81, "bare_electron_affinity_eV": 4.96}, "film": {"formula": "Hf5Si3", "space_group": "P6_3/mcm", "lattice_lengths_A": [7.846, 7.846, 5.456], "face": "(10-11)", "cells_in_the_ending": 1, "outer_planes_before_relaxing": "Hf, HfSi at 0.6 Å, HfSi at 1.1 Å, HfSi at 1.5 Å (the cut goes through a plane of Hf₂, and leaves it partly filled, with Hf)", "on_the_relaxed_bare_face": "each element's outermost atom lies at a depth of 0.0 Å for Hf and 0.4 Å for Si", "note": "The lattice lengths are the unstrained crystal's, and the bare levels the strained film's.", "bare_work_function_eV": 3.7}, "fit": "2 cells of Hf₅Si₃(10-11) on 12 of HfS₂(0001), with [11-2-3] along [5-4-10], in 136.9 Å² and 240 atoms; the film is strained by +1.5% and −1.3% in the plane and +0.1% along its normal", "values": {"electron_barrier_eV": 0.24, "hole_barrier_eV": 1.61, "work_of_separation_J_per_m2": 1.35, "shortest_distance_across_A": 2.46, "interface_dipole_eV": -1.5}, "standard_errors": {"electron_barrier_eV": 0.2, "hole_barrier_eV": 0.2, "interface_dipole_eV": 0.2}, "definitions": {"electron_barrier_eV": "The substrate's conduction edge less the Fermi level.", "hole_barrier_eV": "The Fermi level less the substrate's valence edge.", "work_of_separation_J_per_m2": "The energy to part the interface into two relaxed slabs, with the film still strained.", "shortest_distance_across_A": "The shortest distance between an atom of the substrate and one of the film.", "interface_dipole_eV": "How far joining raises the film's levels against the substrate's, from where a common vacuum level puts them.", "standard_errors": "Rough allowances for tied endings, a field in a slab, charge in r²SCAN's bands or a semimetal's gap on the k-mesh. They aren't statistical, and leave out the method's own error."}, "search": ["the learned potential PET-MAD, with D3's dispersion, relaxed 48 placings of 3 pairs of endings, and has a work of separation of 1.54 J/m² for this one", "HfS₂ ends, before relaxing and in one cell of its face, in S, Hf at 1.4 Å, S at 2.9 Å", "Hf₅Si₃ ends, before relaxing and in one cell of its face, in Hf, HfSi at 0.6 Å, HfSi at 1.1 Å, HfSi at 1.5 Å (the cut goes through a plane of Hf₂, and leaves it partly filled, with Hf)"], "other_endings": ["in the same DFT with Hf₅Si₃ ending in HfSi, Hf₂ at 0.7 Å, HfSi at 1.4 Å, HfSi at 1.8 Å, which ranks 0.18 J/m² behind: electron barrier 0.22 eV, hole barrier 1.63 eV, dipole −1.52 eV and work of separation 1.19 J/m², with a bare work function of 3.67 eV for Hf₅Si₃ and Si–S nearest across (its joined cell's furthest atom, of Hf, moved 0.50 Å; less sure, for charge in r²SCAN's own bands)", "in the same DFT with Hf₅Si₃ ending in HfSi, HfSi at 0.4 Å, Hf₂ at 1.1 Å, HfSi at 1.7 Å, which ranks 0.23 J/m² behind: electron barrier 0.23 eV, hole barrier 1.61 eV, dipole −1.27 eV and work of separation 1.13 J/m², with a bare work function of 3.92 eV for Hf₅Si₃ and Si–S nearest across (its joined cell's furthest atom, of Si, moved 0.66 Å; less sure, for charge in r²SCAN's own bands)"], "bonding": "shortest distance across 2.46 Å (Hf–S, the film's atom first); contacts within 1.17 times their covalent radii and 0.7 Å of both atoms' shortest: Hf–S 12.4 per nm² at 2.46–3.02 Å", "structure": {"cell_A": [[-1.815, 9.431, 0.0], [-14.519, 0.0, 0.0], [0.0, 0.0, 48.0]], "symbols": "S Hf S S Hf S S Hf S S Hf S S Hf S S Hf S S Hf S S Hf S S Hf S S Hf S S Hf S S Hf S S Hf S S Hf S S Hf S S Hf S S Hf S S Hf S S Hf S S Hf S S Hf S S Hf S S Hf S S Hf S S Hf S S Hf S S Hf S S Hf S S Hf S S Hf S S Hf S S Hf S S Hf S S Hf S S Hf S S Hf S S Hf S S Hf S S Hf S S Hf S S Hf S S Hf S S Hf S S Hf S S Hf S S Hf S S Hf S S Hf S Hf Si Hf Hf Si Hf Si Hf Hf Si Hf Hf Si Hf Si Hf Hf Si Hf Hf Si Hf Si Hf Hf Si Hf Hf Si Hf Si Hf Hf Si Hf Hf Si Hf Si Hf Hf Si Hf Hf Si Hf Si Hf Hf Si Hf Hf Si Hf Si Hf Hf Si Hf Hf Si Hf Si Hf Hf Si Hf Hf Si Hf Si Hf Hf Si Hf Hf Si Hf Si Hf Hf Si Hf Hf Si Hf Si Hf Hf Si Hf Hf Si Hf Si Hf", "substrate_atoms": 144, "positions_from_the_learned_potential_A": [[-9.08, 1.04, 6.84], [-12.71, 9.42, 8.28], [-10.89, 2.09, 9.71], [-9.07, 1.05, 12.72], [-10.89, -0.0, 14.16], [-10.89, 2.1, 15.59], [-9.07, 1.05, 18.61], [-10.89, -0.0, 20.04], [-10.89, 2.1, 21.48], [-9.02, 0.98, 24.46], [-12.67, 9.38, 25.83], [-10.85, 2.16, 27.27], [-10.89, 4.18, 6.84], [-12.71, 3.13, 8.28], [-12.71, 5.23, 9.71], [-10.89, 4.19, 12.72], [-12.7, 3.14, 14.16], [-12.7, 5.24, 15.59], [-10.89, 4.19, 18.61], [-12.7, 3.14, 20.04], [-12.7, 5.24, 21.48], [-10.87, 4.26, 24.41], [-12.73, 3.16, 25.73], [-12.86, 5.23, 27.39], [-12.71, 7.33, 6.84], [-14.52, 6.27, 8.28], [-14.52, 8.38, 9.71], [-12.7, 7.33, 12.72], [-14.52, 6.29, 14.16], [-14.52, 8.38, 15.59], [-12.7, 7.33, 18.61], [-14.52, 6.29, 20.04], [-14.52, 8.38, 21.48], [-12.72, 7.3, 24.49], [-14.6, 6.32, 25.9], [-14.63, 8.47, 27.37], [-5.45, 1.04, 6.84], [-9.08, 9.42, 8.28], [-7.26, 2.09, 9.71], [-5.44, 1.05, 12.72], [-7.26, -0.0, 14.16], [-7.26, 2.1, 15.59], [-5.44, 1.05, 18.61], [-7.26, -0.0, 20.04], [-7.26, 2.1, 21.48], [-5.53, 0.99, 24.38], [-9.06, 9.36, 25.96], [-7.04, 2.12, 27.36], [-7.26, 4.18, 6.84], [-9.08, 3.13, 8.28], [-9.08, 5.23, 9.71], [-7.26, 4.19, 12.72], [-9.07, 3.14, 14.16], [-9.07, 5.24, 15.59], [-7.26, 4.19, 18.61], [-9.07, 3.14, 20.04], [-9.07, 5.24, 21.48], [-7.24, 4.24, 24.42], [-9.06, 3.14, 25.72], [-9.15, 5.11, 27.43], [-9.08, 7.33, 6.84], [-10.89, 6.27, 8.28], [-10.89, 8.38, 9.71], [-9.07, 7.33, 12.72], [-10.89, 6.29, 14.16], [-10.89, 8.38, 15.59], [-9.07, 7.33, 18.61], [-10.89, 6.29, 20.04], [-10.89, 8.38, 21.48], [-9.08, 7.31, 24.54], [-10.92, 6.29, 25.95], [-10.92, 8.41, 27.41], [-1.82, 1.04, 6.84], [-5.45, 9.42, 8.28], [-3.63, 2.09, 9.71], [-1.81, 1.05, 12.72], [-3.63, -0.0, 14.16], [-3.63, 2.1, 15.59], [-1.81, 1.05, 18.61], [-3.63, -0.0, 20.04], [-3.63, 2.1, 21.48], [-1.82, 1.11, 24.3], [-3.64, 0.04, 25.7], [-3.54, 2.07, 27.21], [-3.63, 4.18, 6.84], [-5.45, 3.13, 8.28], [-5.45, 5.23, 9.71], [-3.63, 4.19, 12.72], [-5.44, 3.14, 14.16], [-5.44, 5.24, 15.59], [-3.63, 4.19, 18.61], [-5.44, 3.14, 20.04], [-5.44, 5.24, 21.48], [-3.57, 4.25, 24.37], [-5.33, 3.12, 25.68], [-5.48, 5.11, 27.31], [-5.45, 7.33, 6.84], [-7.27, 6.27, 8.28], [-7.26, 8.38, 9.71], [-5.44, 7.33, 12.72], [-7.26, 6.29, 14.16], [-7.26, 8.38, 15.59], [-5.44, 7.33, 18.61], [-7.26, 6.29, 20.04], [-7.26, 8.38, 21.48], [-5.49, 7.25, 24.49], [-7.27, 6.27, 25.92], [-7.18, 8.47, 27.58], [-12.71, 1.04, 6.84], [-1.82, 9.42, 8.28], [-14.52, 2.09, 9.71], [-12.7, 1.05, 12.72], [0.0, 0.0, 14.16], [-14.52, 2.1, 15.59], [-12.7, 1.05, 18.61], [0.0, 0.0, 20.04], [-14.52, 2.1, 21.48], [-12.61, 1.08, 24.35], [-14.49, 0.11, 25.65], [-14.48, 2.11, 27.24], [-14.52, 4.18, 6.84], [-1.82, 3.13, 8.28], [-1.82, 5.23, 9.71], [-14.52, 4.19, 12.72], [-1.81, 3.14, 14.16], [-1.81, 5.24, 15.59], [-14.52, 4.19, 18.61], [-1.81, 3.14, 20.04], [-1.81, 5.24, 21.48], [-14.5, 4.28, 24.39], [-1.75, 3.18, 25.79], [-1.82, 5.18, 27.52], [-1.82, 7.33, 6.84], [-3.64, 6.27, 8.28], [-3.63, 8.38, 9.71], [-1.81, 7.33, 12.72], [-3.63, 6.29, 14.16], [-3.63, 8.38, 15.59], [-1.81, 7.33, 18.61], [-3.63, 6.29, 20.04], [-3.63, 8.38, 21.48], [-1.84, 7.32, 24.43], [-3.6, 6.24, 25.91], [-3.65, 8.52, 27.14], [-11.9, 3.95, 41.16], [-9.38, 4.72, 40.72], [-9.25, 1.96, 40.77], [-14.41, 5.69, 40.24], [-10.3, 8.82, 40.28], [-8.13, 7.12, 40.2], [-5.58, 6.24, 39.91], [-7.16, 4.01, 39.25], [-11.32, 6.44, 39.28], [-12.89, 4.26, 38.65], [-10.29, 3.31, 38.55], [-4.05, 4.77, 38.25], [-8.13, 1.7, 38.25], [-9.11, 8.47, 37.86], [-9.04, 5.7, 37.84], [-6.59, 6.63, 37.18], [-13.85, 6.6, 37.15], [-11.39, 7.54, 36.56], [-11.29, 4.75, 36.45], [-8.24, 3.77, 36.12], [-10.5, 2.1, 36.09], [-8.31, 0.48, 35.75], [-13.9, 4.25, 35.64], [-9.15, 6.84, 35.04], [-5.09, 4.5, 35.04], [-6.69, 2.38, 34.44], [-12.27, 6.13, 34.32], [-12.35, 2.87, 33.96], [-10.06, 4.53, 34.01], [-9.29, 1.88, 33.63], [-11.01, 8.52, 33.53], [-14.9, 4.74, 32.9], [-7.61, 4.72, 32.96], [-5.19, 5.7, 32.16], [-5.15, 2.92, 32.24], [-10.14, 6.57, 31.88], [-12.47, 5.0, 31.74], [-10.28, 3.37, 31.56], [-7.69, 2.39, 31.38], [-2.92, 4.86, 30.81], [-7.06, 7.33, 30.82], [-8.56, 5.11, 30.32], [-6.04, 4.24, 29.74], [-14.25, 5.61, 29.68], [-12.04, 7.19, 29.97], [-11.21, 4.74, 29.22], [-4.74, 6.55, 29.61], [-8.85, 2.8, 28.93], [-5.55, 8.66, 41.16], [-1.22, 0.0, 40.72], [-2.9, 6.67, 40.77], [-6.24, 0.98, 40.24], [-2.13, 4.11, 40.28], [-14.49, 2.4, 40.2], [-11.93, 1.53, 39.91], [-15.32, 8.73, 39.25], [-3.15, 1.72, 39.28], [-6.54, 8.98, 38.65], [-3.94, 8.03, 38.55], [-10.4, 0.05, 38.25], [-1.77, 6.41, 38.25], [-0.94, 3.76, 37.86], [-0.87, 0.99, 37.84], [-12.95, 1.91, 37.18], [-5.69, 1.89, 37.15], [-3.22, 2.83, 36.56], [-3.12, 0.03, 36.45], [-1.89, 8.49, 36.12], [-4.15, 6.81, 36.09], [-1.96, 5.2, 35.75], [-7.55, 8.96, 35.64], [-0.98, 2.12, 35.04], [-13.26, 9.21, 35.04], [-14.86, 7.09, 34.44], [-4.11, 1.42, 34.3], [-6.0, 7.59, 33.93], [-3.72, 9.24, 34.0], [-2.93, 6.59, 33.61], [-2.84, 3.79, 33.52], [-6.74, 0.04, 32.89], [-15.81, 9.42, 32.9], [-11.56, 0.97, 32.2], [-13.3, 7.6, 32.27], [-2.03, 1.85, 31.82], [-4.34, 0.29, 31.71], [-3.93, 8.12, 31.53], [-15.84, 7.04, 31.37], [-9.26, 0.18, 30.84], [-13.48, 2.62, 30.86], [-0.48, 0.4, 30.2], [-14.28, 8.86, 29.89], [-6.24, 0.93, 29.69], [-3.94, 2.46, 29.9], [-5.06, 9.4, 29.09], [-11.23, 1.77, 29.68], [-2.24, 7.39, 28.8]], "relaxed_positions_A": [[-9.08, 1.04, 6.84], [-12.71, 9.42, 8.28], [-10.89, 2.09, 9.71], [-9.07, 1.05, 12.72], [-10.89, 0.0, 14.16], [-10.89, 2.1, 15.59], [-9.07, 1.05, 18.61], [-10.89, 0.0, 20.04], [-10.89, 2.1, 21.48], [-9.02, 0.95, 24.42], [-12.67, 9.34, 25.79], [-10.84, 2.1, 27.23], [-10.89, 4.18, 6.84], [-12.71, 3.13, 8.28], [-12.71, 5.23, 9.71], [-10.89, 4.19, 12.72], [-12.7, 3.14, 14.16], [-12.7, 5.24, 15.59], [-10.89, 4.19, 18.61], [-12.7, 3.14, 20.04], [-12.7, 5.24, 21.48], [-10.89, 4.21, 24.41], [-12.76, 3.12, 25.73], [-12.85, 5.18, 27.4], [-12.71, 7.33, 6.84], [-14.52, 6.27, 8.28], [-14.52, 8.38, 9.71], [-12.7, 7.33, 12.72], [-14.52, 6.29, 14.16], [-14.52, 8.38, 15.59], [-12.7, 7.33, 18.61], [-14.52, 6.29, 20.04], [-14.52, 8.38, 21.48], [-12.76, 7.26, 24.46], [-14.63, 6.29, 25.98], [-14.58, 8.46, 27.39], [-5.45, 1.04, 6.84], [-9.08, 9.42, 8.28], [-7.26, 2.09, 9.71], [-5.44, 1.05, 12.72], [-7.26, 0.0, 14.16], [-7.26, 2.1, 15.59], [-5.44, 1.05, 18.61], [-7.26, 0.0, 20.04], [-7.26, 2.1, 21.48], [-5.52, 0.97, 24.37], [-9.07, 9.32, 25.96], [-7.06, 2.06, 27.36], [-7.26, 4.18, 6.84], [-9.08, 3.13, 8.28], [-9.08, 5.23, 9.71], [-7.26, 4.19, 12.72], [-9.07, 3.14, 14.16], [-9.07, 5.24, 15.59], [-7.26, 4.19, 18.61], [-9.07, 3.14, 20.04], [-9.07, 5.24, 21.48], [-7.26, 4.22, 24.42], [-9.06, 3.08, 25.71], [-9.18, 5.09, 27.38], [-9.08, 7.33, 6.84], [-10.89, 6.27, 8.28], [-10.89, 8.38, 9.71], [-9.07, 7.33, 12.72], [-10.89, 6.29, 14.16], [-10.89, 8.38, 15.59], [-9.07, 7.33, 18.61], [-10.89, 6.29, 20.04], [-10.89, 8.38, 21.48], [-9.1, 7.28, 24.51], [-10.95, 6.28, 25.91], [-10.95, 8.38, 27.36], [-1.82, 1.04, 6.84], [-5.45, 9.42, 8.28], [-3.63, 2.09, 9.71], [-1.81, 1.05, 12.72], [-3.63, 0.0, 14.16], [-3.63, 2.1, 15.59], [-1.81, 1.05, 18.61], [-3.63, 0.0, 20.04], [-3.63, 2.1, 21.48], [-1.81, 1.11, 24.33], [-3.62, -0.01, 25.67], [-3.58, 2.03, 27.19], [-3.63, 4.18, 6.84], [-5.45, 3.13, 8.28], [-5.45, 5.23, 9.71], [-3.63, 4.19, 12.72], [-5.44, 3.14, 14.16], [-5.44, 5.24, 15.59], [-3.63, 4.19, 18.61], [-5.44, 3.14, 20.04], [-5.44, 5.24, 21.48], [-3.58, 4.24, 24.41], [-5.34, 3.1, 25.68], [-5.52, 5.08, 27.33], [-5.45, 7.33, 6.84], [-7.27, 6.27, 8.28], [-7.26, 8.38, 9.71], [-5.44, 7.33, 12.72], [-7.26, 6.29, 14.16], [-7.26, 8.38, 15.59], [-5.44, 7.33, 18.61], [-7.26, 6.29, 20.04], [-7.26, 8.38, 21.48], [-5.49, 7.21, 24.48], [-7.27, 6.27, 25.93], [-7.18, 8.43, 27.58], [-12.71, 1.04, 6.84], [-1.82, 9.42, 8.28], [-14.52, 2.09, 9.71], [-12.7, 1.05, 12.72], [0.0, 0.0, 14.16], [-14.52, 2.1, 15.59], [-12.7, 1.05, 18.61], [0.0, 0.0, 20.04], [-14.52, 2.1, 21.48], [-12.66, 1.05, 24.35], [-14.51, 0.08, 25.73], [-14.47, 2.09, 27.28], [-14.52, 4.18, 6.84], [-1.82, 3.13, 8.28], [-1.82, 5.23, 9.71], [-14.52, 4.19, 12.72], [-1.81, 3.14, 14.16], [-1.81, 5.24, 15.59], [-14.52, 4.19, 18.61], [-1.81, 3.14, 20.04], [-1.81, 5.24, 21.48], [-14.51, 4.27, 24.41], [-1.77, 3.24, 25.89], [-1.84, 5.13, 27.62], [-1.82, 7.33, 6.84], [-3.64, 6.27, 8.28], [-3.63, 8.38, 9.71], [-1.81, 7.33, 12.72], [-3.63, 6.29, 14.16], [-3.63, 8.38, 15.59], [-1.81, 7.33, 18.61], [-3.63, 6.29, 20.04], [-3.63, 8.38, 21.48], [-1.85, 7.31, 24.48], [-3.55, 6.25, 25.98], [-3.67, 8.51, 27.17], [-11.89, 3.97, 41.23], [-9.37, 4.74, 40.79], [-9.23, 1.98, 40.84], [-14.4, 5.72, 40.31], [-10.28, 8.85, 40.35], [-8.12, 7.14, 40.27], [-5.56, 6.27, 39.98], [-7.14, 4.04, 39.32], [-11.3, 6.46, 39.35], [-12.87, 4.29, 38.72], [-10.28, 3.34, 38.62], [-4.03, 4.79, 38.32], [-8.11, 1.72, 38.32], [-9.09, 8.5, 37.93], [-9.02, 5.73, 37.91], [-6.58, 6.65, 37.25], [-13.84, 6.63, 37.22], [-11.37, 7.57, 36.63], [-11.27, 4.77, 36.52], [-8.22, 3.8, 36.19], [-10.49, 2.12, 36.16], [-8.29, 0.51, 35.82], [-13.88, 4.27, 35.71], [-9.13, 6.86, 35.11], [-5.07, 4.52, 35.11], [-6.68, 2.4, 34.51], [-12.26, 6.15, 34.38], [-12.35, 2.88, 34.02], [-10.05, 4.55, 34.08], [-9.27, 1.9, 33.68], [-10.99, 8.53, 33.6], [-14.88, 4.75, 32.96], [-7.59, 4.74, 33.03], [-5.17, 5.72, 32.2], [-5.14, 2.92, 32.3], [-10.13, 6.6, 31.92], [-12.47, 5.03, 31.79], [-10.29, 3.39, 31.6], [-7.69, 2.44, 31.42], [-2.91, 4.86, 30.88], [-7.05, 7.34, 30.89], [-8.53, 5.11, 30.4], [-6.02, 4.24, 29.8], [-14.23, 5.63, 29.71], [-12.05, 7.22, 30.02], [-11.19, 4.82, 29.26], [-4.75, 6.57, 29.7], [-8.83, 2.84, 28.96], [-5.53, 8.69, 41.23], [-1.2, 0.03, 40.79], [-2.88, 6.7, 40.84], [-6.23, 1.0, 40.31], [-2.12, 4.13, 40.35], [-14.47, 2.43, 40.27], [-11.92, 1.55, 39.98], [-15.31, 8.75, 39.32], [-3.14, 1.75, 39.35], [-6.52, 9.0, 38.72], [-3.93, 8.06, 38.62], [-10.38, 0.08, 38.32], [-1.76, 6.44, 38.32], [-0.92, 3.78, 37.93], [-0.86, 1.01, 37.91], [-12.93, 1.94, 37.25], [-5.67, 1.91, 37.22], [-3.2, 2.85, 36.63], [-3.11, 0.06, 36.52], [-1.87, 8.51, 36.19], [-4.13, 6.84, 36.16], [-1.94, 5.23, 35.82], [-7.53, 8.99, 35.71], [-0.96, 2.15, 35.11], [-13.24, 9.24, 35.11], [-14.84, 7.12, 34.51], [-4.1, 1.43, 34.37], [-5.99, 7.59, 34.0], [-3.7, 9.26, 34.07], [-2.92, 6.6, 33.67], [-2.82, 3.8, 33.58], [-6.72, 0.05, 32.97], [-15.79, 9.43, 32.96], [-11.55, 0.99, 32.24], [-13.3, 7.61, 32.32], [-2.02, 1.85, 31.88], [-4.34, 0.32, 31.75], [-3.91, 8.13, 31.6], [-15.84, 7.06, 31.42], [-9.26, 0.22, 30.91], [-13.46, 2.62, 30.92], [-0.47, 0.41, 30.26], [-14.26, 8.91, 29.92], [-6.27, 0.91, 29.72], [-3.96, 2.44, 29.95], [-5.05, 9.38, 29.15], [-11.22, 1.79, 29.73], [-2.23, 7.42, 28.83]], "largest_force_eV_per_A": 0.048}, "notes_on_the_results": {"warnings": ["The Fermi level has reached r²SCAN's own conduction band, whose carriers hold it back, so the barriers are less sure. The edges are read just behind the relaxed atoms."]}, "run_times": ["structure search with the learned potential PET-MAD and D3 (240 atoms): 530 s on 16 vCPUs (AMD EPYC).", "r²SCAN+rVV10 potentials and edges of a bulk crystal in our DFT code (3 atoms): 5 s on 16 vCPUs (AMD EPYC).", "HSE06 band edges of a bulk crystal in our DFT code (3 atoms): 8 s on 16 vCPUs (AMD EPYC).", "r²SCAN+rVV10 relaxation of a slab in our DFT code, 7 runs (96 to 240 atoms): 76 to 1,730 s each on 16 vCPUs (AMD EPYC, Intel Xeon).", "r²SCAN+rVV10 single point of a slab in our DFT code, 3 runs (240 atoms): 392 to 784 s each on 60 vCPUs (AMD EPYC, Intel Xeon).", "r²SCAN+rVV10 single point of a slab in our DFT code, 4 runs (96 to 144 atoms): 92 to 181 s each on 16 vCPUs (AMD EPYC, Intel Xeon)."]}